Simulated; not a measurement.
{"material": "F-43m SiGe(110) on Pnma CaZrO₃(100)", "family": "junctions of semiconductors and insulators", "design": {"substrate": "CaZrO3", "film": "SiGe", "fit": 1}, "method": "One abrupt interface between two stoichiometric slabs in vacuum, at 0 K, with the film strained to the substrate. Indices are on the axes of each space group's standard setting. Each crystal was relaxed beforehand in r²SCAN+rVV10 in VASP. The learned potential PET-MAD ranked its faces and endings, and with D3 chose the arrangement, and but for magnetic metals and some other magnets set the film's thinning and inner displacements and each slab's far face, which DFT holds as they are. r²SCAN+rVV10 in our DFT code (PAW, 480 eV, dipole correction) relaxed up to 6 Å on each side of the interface, and the same atoms of each slab alone, for up to three pairs of endings. The values are those of the pair with the highest work of separation less the cost of its two cuts, which is the potential's less what the bare slabs gain in DFT. Band edges are those of the unstrained bulk crystals in HSE06, plus any spin–orbit shift from r²SCAN in VASP, lined up by the atoms' potentials in each slab's middle, and followed to the interface along any field there.", "check_against_measurements": {"summary": "The valence offsets were compared with published measurements on 103 pairs, whatever face was measured, and the conduction offsets on 40, many of them derived from measured gaps. They were 0.91 and 0.93 eV off (root mean square). Half of the valence offsets were within 0.38 eV, but 19 missed by over 1 eV, and the worst by 3.9 eV. Sorted afterwards, those with a face that is said to be made neutral by a partly filled plane, or with a warning of a field, did no better than predicting no change, and those with a gap of over 6 eV were about 1.2 eV off. The work and the dipole are unchecked. About a fifth of the library was added after this comparison: most of its magnets, ordered alloys and semimetals, every crystal of over 24 atoms, and those with Pr, Nd or a noble gas.", "properties": {"valence offset": {"bar": "missed, with a mean error in a change of 0.92 eV, against a bar of 0.35 and 1.76 for predicting no change", "least_change_taken_as_resolved": "0.95 eV"}, "conduction offset": {"bar": "missed, with a mean error in a change of 0.70 eV, against a bar of 0.35 and 1.42 for predicting no change", "least_change_taken_as_resolved": "0.95 eV"}}}, "known_limit": "Our DFT code often warns that a k-mesh, which is shifted off Γ, lacks the crystal's symmetry. For 107 bulk crystals with that warning, the HSE06 gaps were within 0.1 eV of VASP's. Its effect on the slabs is untested.", "warnings": ["Nothing tests how far the two crystals would react in time, or whether this interface could be grown. Other faces, endings or oxygen contents can give very different values."], "caution": "Some of these results are doubtful; see the notes after them.", "substrate": {"formula": "CaZrO3", "space_group": "Pnma", "lattice_lengths_A": [5.766, 7.999, 5.572], "face": "(100)", "cells_in_the_ending": 1, "outer_planes_before_relaxing": "O₂, CaO at 0.9 Å, Zr₂O at 1.2 Å, Ca at 1.5 Å", "on_the_relaxed_bare_face": "each element's outermost atom lies at a depth of 0.0 Å for O, 0.7 Å for Ca and 0.9 Å for Zr", "hse06_gap_eV": 5.63, "r2scan_rvv10_gap_without_spin_orbit_coupling_eV": 4.57, "spin_orbit_coupling_included": true, "bare_ionisation_energy_eV": 7.5, "bare_electron_affinity_eV": 1.87}, "film": {"formula": "SiGe", "space_group": "F-43m", "lattice_lengths_A": [5.53, 5.53, 5.53], "face": "(110)", "cells_in_the_ending": 1, "outer_planes_before_relaxing": "SiGe, SiGe at 2.0 Å", "on_the_relaxed_bare_face": "each element's outermost atom lies at a depth of 0.0 Å for Ge and 0.7 Å for Si", "note": "The lattice lengths are the unstrained crystal's, and the bare levels the strained film's.", "hse06_gap_eV": 1.01, "r2scan_rvv10_gap_without_spin_orbit_coupling_eV": 0.72, "spin_orbit_coupling_included": true, "bare_ionisation_energy_eV": 5.16, "bare_electron_affinity_eV": 4.15}, "fit": "2 cells of SiGe(110) on 1 of CaZrO₃(100), with [001] along [001], in 44.6 Å² and 122 atoms; the film is strained by +2.3% and +0.8% in the plane and −0.6% along its normal", "values": {"valence_offset_eV": 4.13, "conduction_offset_eV": -0.5, "work_of_separation_J_per_m2": 1.96, "shortest_distance_across_A": 1.7, "interface_dipole_eV": 1.79, "alignment": "straddling (type I), with the lower conduction edge in SiGe and the higher valence edge in SiGe"}, "standard_errors": {}, "definitions": {"valence_offset_eV": "The film's valence edge less the substrate's.", "conduction_offset_eV": "The film's conduction edge less the substrate's.", "work_of_separation_J_per_m2": "The energy to part the interface into two relaxed slabs, with the film still strained.", "shortest_distance_across_A": "The shortest distance between an atom of the substrate and one of the film.", "interface_dipole_eV": "How far joining raises the film's levels against the substrate's, from where a common vacuum level puts them."}, "search": ["the learned potential PET-MAD, with D3's dispersion, relaxed 32 placings, and has a work of separation of 1.97 J/m² for this one", "CaZrO₃ ends, before relaxing and in one cell of its face, in O₂, CaO at 0.9 Å, Zr₂O at 1.2 Å, Ca at 1.5 Å", "SiGe ends, before relaxing and in one cell of its face, in SiGe, SiGe at 2.0 Å", "the far face of SiGe, away from the interface, is capped with hydrogen, which the count of atoms includes"], "other_endings": [], "bonding": "shortest distance across 1.70 Å (Si–O, the film's atom first); contacts within 1.17 times their covalent radii and 0.7 Å of both atoms' shortest: Si–O 4.5 per nm² at 1.70 Å, Ge–Ca 4.5 per nm² at 2.90–3.11 Å, Ge–Zr 4.5 per nm² at 3.09–3.17 Å", "structure": {"cell_A": [[5.572, 0.0, 0.0], [0.0, 7.999, 0.0], [0.0, 0.0, 57.6]], "symbols": "O O Ca O Zr Zr O Ca O O O O Ca O Zr Zr O Ca O O O O Ca O Zr Zr O Ca O O O O Ca O Zr Zr O Ca O O O O Ca O Zr Zr O Ca O O O O Ca O Zr Zr O Ca O O O O Ca O Zr Zr O Ca O O Ge Si Ge Si Ge Si Ge Si Ge Si Ge Si Ge Si Ge Si Ge Si Ge Si Ge Si Ge Si H H Ge Si Ge Si Ge Si Ge Si Ge Si Ge Si Ge Si Ge Si Ge Si Ge Si Ge Si Ge Si H H", "substrate_atoms": 70, "positions_from_the_learned_potential_A": [[3.7, 3.87, 7.21], [3.7, 0.14, 7.22], [2.91, 6.0, 7.89], [0.54, 2.0, 7.71], [5.4, 0.1, 8.13], [5.4, 3.9, 8.13], [5.25, 6.0, 8.17], [2.72, 2.01, 8.17], [1.7, 4.42, 9.2], [1.7, 7.57, 9.2], [4.57, 3.58, 9.89], [4.57, 0.41, 9.9], [0.1, 6.0, 10.62], [2.19, 2.0, 10.66], [2.75, 0.0, 10.91], [2.75, 4.0, 10.91], [3.39, 6.0, 11.11], [5.5, 2.0, 11.3], [1.12, 4.47, 12.1], [1.12, 7.53, 12.1], [3.88, 3.55, 12.67], [3.88, 0.45, 12.67], [2.71, 6.0, 13.52], [0.6, 2.0, 13.58], [0.0, 0.0, 13.82], [0.0, 4.0, 13.82], [4.97, 6.0, 14.06], [2.86, 2.0, 14.12], [1.69, 4.45, 14.97], [1.69, 7.54, 14.97], [4.48, 3.55, 15.55], [4.48, 0.45, 15.55], [0.08, 6.0, 16.4], [2.19, 2.0, 16.46], [2.79, 0.0, 16.7], [2.79, 4.0, 16.7], [3.38, 6.0, 16.94], [5.5, 2.0, 17.0], [1.1, 4.45, 17.85], [1.1, 7.54, 17.85], [3.88, 3.55, 18.43], [3.88, 0.45, 18.43], [2.71, 6.0, 19.28], [0.6, 2.0, 19.35], [0.0, 0.0, 19.59], [0.0, 4.0, 19.59], [4.97, 6.0, 19.82], [2.86, 2.0, 19.89], [1.69, 4.45, 20.74], [1.69, 7.54, 20.74], [4.5, 3.56, 21.35], [4.48, 0.46, 21.32], [0.04, 6.01, 22.33], [2.24, 2.02, 22.26], [2.79, 7.98, 22.42], [2.79, 4.01, 22.41], [3.32, 6.0, 22.67], [5.53, 1.98, 22.71], [1.17, 4.39, 23.69], [1.1, 7.73, 23.59], [3.85, 3.64, 24.25], [3.85, 0.38, 24.19], [2.76, 5.9, 25.0], [0.43, 2.0, 24.95], [5.53, 7.99, 25.32], [5.53, 4.04, 25.36], [5.13, 6.03, 24.92], [2.63, 1.97, 25.23], [1.75, 3.91, 26.46], [1.75, 7.59, 26.39], [1.17, 3.47, 49.12], [5.41, 5.47, 49.13], [3.98, 1.47, 47.22], [2.61, 3.47, 47.22], [1.2, 3.46, 45.28], [5.39, 1.46, 45.28], [3.98, 1.46, 43.34], [2.61, 3.46, 43.34], [1.19, 3.46, 41.39], [5.39, 1.46, 41.39], [3.98, 1.46, 39.45], [2.61, 3.46, 39.45], [1.19, 3.46, 37.51], [5.39, 1.46, 37.51], [3.98, 1.46, 35.56], [2.61, 3.46, 35.56], [1.19, 3.46, 33.62], [5.39, 1.46, 33.62], [3.99, 1.46, 31.67], [2.61, 3.46, 31.68], [1.16, 3.46, 29.77], [5.37, 1.46, 29.69], [4.08, 1.49, 27.69], [2.63, 3.62, 27.88], [2.04, 3.47, 50.39], [4.56, 5.47, 50.36], [1.17, 7.47, 49.12], [5.41, 1.47, 49.13], [3.98, 5.46, 47.22], [2.61, 7.46, 47.22], [1.2, 7.46, 45.28], [5.39, 5.46, 45.28], [3.98, 5.46, 43.34], [2.61, 7.46, 43.34], [1.19, 7.46, 41.39], [5.39, 5.46, 41.39], [3.98, 5.46, 39.45], [2.61, 7.46, 39.45], [1.19, 7.46, 37.51], [5.39, 5.46, 37.51], [3.98, 5.46, 35.56], [2.61, 7.46, 35.56], [1.19, 7.46, 33.62], [5.39, 5.46, 33.62], [3.97, 5.47, 31.69], [2.6, 7.47, 31.67], [1.2, 7.46, 29.72], [5.39, 5.47, 29.75], [4.15, 5.43, 27.75], [2.68, 7.5, 27.8], [2.04, 7.47, 50.39], [4.56, 1.47, 50.36]], "relaxed_positions_A": [[3.7, 3.87, 7.21], [3.7, 0.14, 7.22], [2.91, 6.0, 7.89], [0.54, 2.0, 7.71], [5.4, 0.1, 8.13], [5.4, 3.9, 8.13], [5.25, 6.0, 8.17], [2.72, 2.01, 8.17], [1.7, 4.42, 9.2], [1.7, 7.57, 9.2], [4.57, 3.58, 9.89], [4.57, 0.41, 9.9], [0.1, 6.0, 10.62], [2.19, 2.0, 10.66], [2.75, 0.0, 10.91], [2.75, 4.0, 10.91], [3.39, 6.0, 11.11], [5.5, 2.0, 11.3], [1.12, 4.47, 12.1], [1.12, 7.53, 12.1], [3.88, 3.55, 12.67], [3.88, 0.45, 12.67], [2.71, 6.0, 13.52], [0.6, 2.0, 13.58], [0.0, 0.0, 13.82], [0.0, 4.0, 13.82], [4.97, 6.0, 14.06], [2.86, 2.0, 14.12], [1.69, 4.45, 14.97], [1.69, 7.54, 14.97], [4.48, 3.55, 15.55], [4.48, 0.45, 15.55], [0.08, 6.0, 16.4], [2.19, 2.0, 16.46], [2.79, 0.0, 16.7], [2.79, 4.0, 16.7], [3.38, 6.0, 16.94], [5.5, 2.0, 17.0], [1.1, 4.45, 17.85], [1.1, 7.54, 17.85], [3.88, 3.55, 18.43], [3.88, 0.45, 18.43], [2.71, 6.0, 19.28], [0.6, 2.0, 19.35], [0.0, 0.0, 19.59], [0.0, 4.0, 19.59], [4.97, 6.0, 19.82], [2.86, 2.0, 19.89], [1.69, 4.45, 20.74], [1.69, 7.54, 20.74], [4.5, 3.54, 21.33], [4.47, 0.48, 21.3], [0.05, 6.01, 22.38], [2.24, 2.01, 22.25], [2.79, 7.99, 22.42], [2.8, 4.01, 22.42], [3.32, 6.0, 22.65], [5.54, 1.98, 22.72], [1.18, 4.37, 23.68], [1.1, 7.76, 23.58], [3.86, 3.63, 24.24], [3.85, 0.37, 24.19], [2.77, 5.9, 25.0], [0.42, 2.0, 24.95], [5.54, 7.99, 25.32], [5.54, 4.03, 25.37], [5.15, 6.03, 24.89], [2.62, 1.97, 25.23], [1.76, 3.91, 26.45], [1.75, 7.6, 26.38], [1.16, 3.5, 49.13], [5.41, 5.5, 49.14], [3.97, 1.49, 47.23], [2.61, 3.49, 47.23], [1.19, 3.49, 45.29], [5.39, 1.49, 45.29], [3.97, 1.49, 43.34], [2.6, 3.48, 43.34], [1.19, 3.48, 41.4], [5.39, 1.49, 41.4], [3.97, 1.49, 39.46], [2.6, 3.48, 39.46], [1.19, 3.48, 37.52], [5.39, 1.49, 37.52], [3.97, 1.49, 35.57], [2.6, 3.48, 35.57], [1.19, 3.48, 33.63], [5.39, 1.49, 33.63], [3.98, 1.48, 31.68], [2.61, 3.48, 31.68], [1.16, 3.47, 29.76], [5.37, 1.48, 29.72], [4.09, 1.51, 27.7], [2.62, 3.62, 27.88], [2.03, 3.5, 50.4], [4.56, 5.5, 50.37], [1.16, 7.5, 49.13], [5.41, 1.5, 49.14], [3.97, 5.49, 47.23], [2.61, 7.49, 47.23], [1.19, 7.49, 45.29], [5.39, 5.49, 45.29], [3.97, 5.48, 43.34], [2.6, 7.48, 43.34], [1.19, 7.48, 41.4], [5.39, 5.48, 41.4], [3.97, 5.48, 39.46], [2.6, 7.48, 39.46], [1.19, 7.48, 37.52], [5.39, 5.48, 37.52], [3.97, 5.48, 35.57], [2.6, 7.48, 35.57], [1.19, 7.48, 33.63], [5.39, 5.48, 33.63], [3.97, 5.49, 31.69], [2.6, 7.49, 31.68], [1.2, 7.48, 29.72], [5.4, 5.49, 29.76], [4.15, 5.44, 27.75], [2.67, 7.52, 27.81], [2.03, 7.5, 50.4], [4.56, 1.5, 50.37]], "largest_force_eV_per_A": 0.068}, "notes_on_the_results": {"warnings": ["Alone, the slab of SiGe has states deep in its gap, as a face that isn't fully reconstructed does. Its bare levels, the dipole and the work may therefore be far from a real surface's, and so may the line-up where the crystals hardly bond."]}, "run_times": ["structure search with the learned potential PET-MAD and D3 (122 atoms): 244 s on 16 vCPUs (AMD EPYC).", "r²SCAN+rVV10 potentials and edges of a bulk crystal in our DFT code, 2 runs (2 to 20 atoms): 3 to 6 s each on 16 vCPUs (AMD EPYC).", "HSE06 band edges of a bulk crystal in our DFT code (20 atoms): 22 s on 60 vCPUs (AMD EPYC).", "HSE06 band edges of a bulk crystal in our DFT code (2 atoms): 4 s on 16 vCPUs (AMD EPYC).", "r²SCAN+rVV10 relaxation of a slab in our DFT code, 3 runs (52 to 122 atoms): 35 to 360 s each on 16 vCPUs (AMD EPYC, Intel Xeon).", "r²SCAN+rVV10 single point of a slab in our DFT code, 3 runs (52 to 122 atoms): 21 to 117 s each on 16 vCPUs (AMD EPYC)."]}